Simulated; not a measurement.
{"material": "amorphous SiO₂ on Ge(001), slab 2 of 3", "what": "A dielectric film's permittivity, and the inverse capacitance of its ideal interface, calculated in r²SCAN+rVV10", "check_against_measurements": "Neither the interface capacitance nor the permittivity was checked against measurements on such a channel. On six capacitors the same method's interface capacitance failed its check, doing worse than guessing. So it is only this model interface's, and shouldn't be taken for a real device's.", "starting_cell": "A slab has 20 Å of the channel, at r²SCAN's lattice from VASP, under 15 Å of the insulator, in a cell of 65 Å² with vacuum on both sides. Hydrogen closes the channel's back, and one of its deep planes is held. The film is one small network of tetrahedra, which stands in for the glass but repeats with the cell. Its own bonds all join a cation to an anion, hydrogen closes its top, and the interface is abrupt, with no interlayer. By our own rule, the channel's 8 cut bonds go to the film's anions. 16 networks were annealed by switching bonds under a model of springs. The learned potential PET-MAD relaxed 12 of low energy, of which 12 kept their bonds. r²SCAN in our DFT code (PAW, 500 eV) relaxed the lowest 3 of those to 0.04 eV/Å. The runs that made it aren't among those below.", "relaxation": "r²SCAN+rVV10 in our DFT code relaxed that cell again, to 0.01 eV/Å, on r²SCAN's lattice, at which it leaves the channel in slight tension (about 0.6% in Ge), with no spin and with only its lowest 3 Å held. No atom moved more than 0.64 Å. It wasn't searched for unstable modes.", "warnings": ["The channel is only about 2 to 3 nm thick, so it is a quantum well and not a wafer's inversion layer. The inverse capacitance includes the carriers' depth in it, and so depends on its thickness, on their sign and density, and on whether the interface holds them. In many such cells they spread through the whole well.", "The k-mesh is too coarse to resolve the subbands away from Γ, or any other valleys, and there is no spin–orbit coupling. Neither effect was tested.", "So small a cell of a glass gives only rough values."], "definitions": "The permittivity is along the film's normal. For a film of thickness t, 1/C per area is t/(ε ε₀) plus this one interface's inverse capacitance, and a capacitor's other interface adds its own. t counts from an arbitrary plane between the two sides, at the height 27.42 Å in the structure below, and each Å by which that plane is moved into the film adds 11.29/ε m²/F. A negative value only means that the film acts thinner than t. The added oxide thickness is the same quantity in Å of SiO₂. The channel's quantum capacitance is left out, and is a further term in series, which can be far larger.", "with_relaxed_ions": {"method": "r²SCAN+rVV10, on 3×3 k-points with 0.026 eV of Fermi–Dirac smearing. A charged sheet over the film draws in 3×10¹² holes per cm², and the values come from a straight line through the potential's change in the film. The ions relax in its field, at 0 K, with the film free along its normal and in shear but clamped in its plane. Constant forces cancel those that the first relaxation left.", "program": "Our DFT code (PAW, 500 eV)", "known_error": "The inverse capacitance depends on the model by several m²/F. Two of CaF₂ on Si(111), with 20 and 30 Å of Si, differ by 3.2. Four of SiO₂ on Si(001), with different bonding, were nearly 5 apart in a trial, which missed our bar of 2.9. The permittivity's error is unknown here. In thicker, unstrained crystalline films on metals it was a median of 4% from measurements, but four of five above 30 were 18 to 110% too high.", "warnings": ["Some of these results are doubtful; see the notes after them."], "errors_from_the_lines_bend_and_any_leak_alone": {"permittivity": 0.07, "inverse_capacitance_m2_per_F": 0.5}, "static_permittivity": 3.78, "inverse_interface_capacitance_m2_per_F": 0.5, "added_oxide_thickness_A": 0.2, "notes_on_the_results": {"warnings": ["The gate stack's results may be inaccurate because the permittivity varies by 1.9% near the middle of the film. Use a thicker film of one material."]}}, "with_frozen_ions": {"method": "r²SCAN+rVV10, on 3×3 k-points with 0.026 eV of Fermi–Dirac smearing. A charged sheet over the film draws in 3×10¹² holes per cm², and the values come from a straight line through the potential's change in the film. The ions are frozen.", "program": "Our DFT code (PAW, 500 eV)", "known_error": "The inverse capacitance depends on the model by several m²/F. Two of CaF₂ on Si(111), with 20 and 30 Å of Si, differ by 3.2. Four of SiO₂ on Si(001), with different bonding, were nearly 5 apart in a trial, which missed our bar of 2.9. The permittivity's error is unknown here. In thicker, unstrained crystalline films on metals it was 5% too high on average.", "warnings": ["Some of these results are doubtful; see the notes after them."], "errors_from_the_lines_bend_and_any_leak_alone": {"permittivity": 0.04, "inverse_capacitance_m2_per_F": 0.9}, "electronic_permittivity": 2.14, "inverse_interface_capacitance_m2_per_F": 0.6, "added_oxide_thickness_A": 0.2, "notes_on_the_results": {"warnings": ["The gate stack's results may be inaccurate because the permittivity varies by 2.0% near the middle of the film. Use a thicker film of one material."]}}, "structure": {"about": "As relaxed above.", "cell_in_the_plane_A": [[8.033, 0.0], [0.0, 8.033]], "symbols": "Ge Ge Ge Ge Ge Ge Ge Ge Ge Ge Ge Ge Ge Ge Ge Ge Ge Ge Ge Ge Ge Ge Ge Ge Ge Ge Ge Ge Ge Ge Ge Ge Ge Ge Ge Ge Ge Ge Ge Ge Ge Ge Ge Ge Ge Ge Ge Ge Ge Ge Ge Ge Ge Ge Ge Ge Ge Ge Ge Ge H H H H H H H H Si Si Si Si Si Si Si Si Si Si Si Si Si Si Si Si Si Si Si Si Si O O O O O O O O O O O O O O O O O O O O O O O O O O O O O O O O O O O O O O O O O O O O H H H H", "positions_A": "0.36 4.06 27.15; 0.47 8.00 27.16; 3.75 0.08 26.92; 3.65 3.95 26.96; 0.08 6.03 25.76; 8.01 2.00 25.86; 4.04 6.02 25.73; 3.93 2.03 25.52; 2.04 6.02 24.28; 1.88 2.01 24.24; 6.08 6.03 24.37; 6.06 2.01 24.34; 1.98 4.02 22.86; 1.98 8.02 22.87; 6.05 8.03 22.94; 6.07 4.03 22.94; 8.02 4.04 21.47; 8.01 8.02 21.47; 4.03 8.04 21.53; 4.04 4.01 21.53; 8.01 6.03 20.05; 8.03 2.01 20.09; 4.02 6.02 20.12; 4.04 2.01 20.11; 2.02 6.03 18.70; 2.02 2.01 18.70; 6.00 6.03 18.67; 6.03 2.01 18.68; 2.01 4.02 17.29; 2.02 8.04 17.29; 6.02 8.04 17.27; 6.02 4.01 17.27; 8.04 4.02 15.88; 8.04 8.03 15.88; 4.01 8.04 15.87; 4.01 4.01 15.87; 8.04 6.03 14.47; 8.04 2.01 14.47; 4.01 6.03 14.47; 4.01 2.01 14.46; 2.01 6.03 13.06; 2.00 2.01 13.06; 6.03 6.03 13.07; 6.03 2.01 13.07; 2.01 4.02 11.66; 2.01 8.03 11.66; 6.03 8.03 11.66; 6.03 4.02 11.66; 0.00 4.02 10.25; 0.00 8.03 10.25; 4.02 8.03 10.26; 4.02 4.02 10.26; 8.03 6.03 8.85; 8.03 2.01 8.85; 4.02 6.03 8.85; 4.02 2.01 8.85; 2.01 6.02 7.47; 2.01 2.01 7.47; 6.02 6.02 7.47; 6.02 2.01 7.47; 2.01 4.83 6.50; 2.01 7.22 6.50; 2.01 3.21 6.50; 2.01 0.81 6.50; 6.02 4.83 6.50; 6.02 7.22 6.50; 6.02 0.81 6.50; 6.02 3.21 6.50; 5.60 0.65 37.94; 1.12 7.15 32.58; 3.08 1.79 39.07; 4.66 0.44 29.84; 3.09 4.54 40.75; 4.43 3.37 29.93; 0.35 1.89 37.43; 1.78 0.71 35.12; 7.46 3.50 30.09; 8.05 4.93 37.75; 7.65 0.46 30.12; 2.61 3.54 34.41; 0.08 4.46 32.87; 2.56 5.99 36.46; 5.28 4.84 33.58; 4.30 7.36 40.27; 5.45 6.25 36.41; 8.03 1.99 42.23; 6.58 7.30 42.20; 3.73 5.94 31.35; 8.03 4.72 40.91; 1.57 4.78 41.25; 7.79 4.80 39.33; 7.74 7.72 28.71; 0.06 2.01 29.93; 3.86 7.15 30.30; 0.51 1.06 36.05; 5.34 5.81 34.86; 6.66 3.99 33.44; 3.59 5.93 40.05; 4.67 3.69 28.36; 1.33 5.88 37.51; 7.44 3.30 41.45; 4.31 1.65 38.01; 3.50 4.51 30.60; 2.54 7.44 35.74; 3.88 1.84 30.15; 4.91 0.33 28.23; 5.92 3.42 30.56; 7.57 4.28 28.68; 1.30 3.58 33.46; 2.70 2.05 35.06; 7.33 0.61 41.70; 7.28 5.96 41.62; 0.16 6.04 33.25; 5.63 7.86 36.54; 2.16 0.08 27.69; 5.03 7.35 41.71; 6.72 5.53 37.07; 4.04 5.86 37.13; 0.19 4.32 31.26; 2.04 3.98 27.70; 2.49 6.32 32.30; 6.10 0.43 30.58; 6.99 1.46 38.12; 1.63 1.59 38.38; 2.40 4.75 35.45; 3.27 0.58 40.15; 5.05 5.79 32.27; 0.30 3.48 37.11; 4.03 3.80 33.66; 3.13 3.28 39.71; 5.45 7.60 39.14; 1.33 0.34 33.61; 0.53 7.77 31.21; 7.75 2.13 43.67; 1.45 1.90 41.96; 3.94 4.24 41.90; 6.59 7.23 43.67"}, "run_times": ["r²SCAN+rVV10 relaxation of the stack in our DFT code (137 atoms): 456 s on 16 vCPUs (AMD EPYC).", "r²SCAN+rVV10 gating of the stack with frozen ions in our DFT code (137 atoms): 792 s on 16 vCPUs (Intel Xeon).", "r²SCAN+rVV10 gating of the stack with relaxed ions in our DFT code (137 atoms): 1,230 s on 32 vCPUs (AMD EPYC)."]}